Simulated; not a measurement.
{"formula": "Pt5Sb2", "space_group": "C2/c", "property": "Bader charges", "method": {"name": "r²SCAN, with Bader's analysis of the density", "program": "our DFT code", "known_error": "In our tests on over 100 crystals, our DFT code's and VASP's mean charges of an element differed by 0.01 e in the median, and by about 0.3 e at most, in perchlorates, where our DFT code's match a calculation with all the electrons."}, "notes": ["Sites are numbered by element in the order of the structure's list, and are given only where an element's atoms differ by 0.05 e or more.", "A Bader charge is not an oxidation state: in a salt it's usually smaller, and in an alloy it also counts how the atoms share the space.", "Our own script averages the atoms' charges, and gives any maximum of the density on a bond between two like atoms of a non-metal or metalloid to those atoms.", "Electrons between the atoms, as in an electride, count as an atom's unless the density has a maximum there.", "The values leave out spin–orbit coupling."], "values": {"mean_charges_e": {"Pt": -0.38, "Sb": 0.95}, "charges_of_unlike_sites_e": {"Pt1": -0.3, "Pt2": -0.44, "Pt3": -0.36}, "mean_basin_volumes_Å3": {"Pt": 18.9, "Sb": 17.7}}, "structure": {"cell": {"a": 11.796, "b": 6.125, "c": 7.412, "beta": 104.02}, "sites": [["Pt", "4e", 0, 0.1172, 0.25], ["Pt", "8f", 0.1158, 0.2086, 0.6104], ["Pt", "8f", 0.1243, 0.2236, 0.9814], ["Sb", "8f", 0.167, 0.4201, 0.3156]], "relaxed_in": "r²SCAN", "starting_structure": "a guess, made by putting other elements into another crystal's structure, and relaxing or resizing it with learned potentials"}, "ground_state": {"method": "r²SCAN", "program": "our DFT code", "energy_above_hull_meV_per_atom": 11, "magnetic_order": "none"}, "notes_on_the_results": {"notes": ["The remaining notes are on the crystal's structure and ground state.", "The crystal lies 11 meV per atom above another structure of this formula, one built by analogy with a form of Pt₅Ge₂, in space group Cmcm."]}, "run_times": {"this_property": ["Our DFT code, r²SCAN single point with Bader charges (14 atoms, 384 k-points): 53 s on 16 vCPUs (Intel Xeon)."]}}